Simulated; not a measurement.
{"material": "Pn-3m Cu₂O(110) on Fm-3m PbSe(110)", "family": "junctions of semiconductors and insulators", "design": {"substrate": "PbSe", "film": "Cu2O", "fit": 1}, "method": "One abrupt interface between two stoichiometric slabs in vacuum, at 0 K, with the film strained to the substrate. Indices are on the axes of each space group's standard setting. Each crystal was relaxed beforehand in r²SCAN+rVV10 in VASP. The learned potential PET-MAD ranked its faces and endings, and with D3 chose the arrangement, and but for magnetic metals and some other magnets set the film's thinning and inner displacements and each slab's far face, which DFT holds as they are. r²SCAN+rVV10 in our DFT code (PAW, 480 eV, dipole correction) relaxed up to 6 Å on each side of the interface, and the same atoms of each slab alone, for up to three pairs of endings. The values are those of the pair with the highest work of separation less the cost of its two cuts, which is the potential's less what the bare slabs gain in DFT. That pair's bare film is then compared, by its shape, with a table, made once beforehand, of the substrates that this library's calculations relaxed for the same cut of its face. Here the most like of them lies clearly above the lowest in a cell that tiles this one, of those with no more paired anions. So the film is also started from that lowest slab, strained to fit, and relaxed and run in the same way as the search's. It ends 0.17 J/m² lower, so the work of separation, the film's bare levels and the dipole are that film's. The field that carries the film's band edges to the interface in the joined cell is still fitted with the search's own film. Band edges are those of the unstrained bulk crystals in HSE06, plus any spin–orbit shift, lined up by the atoms' potentials in each slab's middle, and followed to the interface along any field there. The spin–orbit shifts of PbSe are HSE06's own, on that build. They're how far the whole zone's edges move, against the mean potential, when the coupling is turned on. The spin–orbit shifts of Cu₂O are from r²SCAN in VASP.", "check_against_measurements": {"summary": "The valence offsets were compared with published measurements on 103 pairs, whatever face was measured, and the conduction offsets on 40, many of them derived from measured gaps. They were 0.91 and 0.93 eV off (root mean square). Half of the valence offsets were within 0.38 eV, but 19 missed by over 1 eV, and the worst by 3.9 eV. Sorted afterwards, those with a face that is said to be made neutral by a partly filled plane, or with a warning of a field, did no better than predicting no change, and those with a gap of over 6 eV were about 1.2 eV off. The work and the dipole are unchecked. About a fifth of the library was added after this comparison: most of its magnets, ordered alloys and semimetals, every crystal of over 24 atoms, and those with Pr, Nd or a noble gas.", "properties": {"valence offset": {"bar": "missed, with a mean error in a change of 0.92 eV, against a bar of 0.35 and 1.76 for predicting no change", "least_change_taken_as_resolved": "0.95 eV"}, "conduction offset": {"bar": "missed, with a mean error in a change of 0.70 eV, against a bar of 0.35 and 1.42 for predicting no change", "least_change_taken_as_resolved": "0.95 eV"}}}, "known_limit": "Our DFT code often warns that a k-mesh, which is shifted off Γ, lacks the crystal's symmetry. For 107 bulk crystals with that warning, the HSE06 gaps were within 0.1 eV of VASP's. Its effect on the slabs is untested.", "warnings": ["Nothing tests how far the two crystals would react in time, or whether this interface could be grown. Other faces, endings or oxygen contents can give very different values."], "caution": "Some of these results are doubtful; see the notes after them.", "substrate": {"formula": "PbSe", "space_group": "Fm-3m", "lattice_lengths_A": [6.145, 6.145, 6.145], "face": "(110)", "cells_in_the_ending": 1, "outer_planes_before_relaxing": "PbSe, PbSe at 2.2 Å", "on_the_relaxed_bare_face": "each element's outermost atom lies at a depth of 0.0 Å for Se and 0.1 Å for Pb", "hse06_gap_eV": 0.15, "r2scan_rvv10_gap_without_spin_orbit_coupling_eV": 0.57, "spin_orbit_coupling_included": true, "bare_ionisation_energy_eV": 4.68, "bare_electron_affinity_eV": 4.53}, "film": {"formula": "Cu2O", "space_group": "Pn-3m", "lattice_lengths_A": [4.24, 4.24, 4.24], "face": "(110)", "cells_in_the_ending": 1, "outer_planes_before_relaxing": "Cu, Cu₂O₂ at 1.5 Å, Cu₂ at 3.0 Å (the cut goes through a plane of Cu₂, and leaves it partly filled, with Cu)", "on_the_relaxed_bare_face": "each element's outermost atom lies at a depth of 0.0 Å for Cu and 0.4 Å for O", "note": "The lattice lengths are the unstrained crystal's, and the bare levels the strained film's.", "hse06_gap_eV": 1.95, "r2scan_rvv10_gap_without_spin_orbit_coupling_eV": 0.79, "spin_orbit_coupling_included": true, "bare_ionisation_energy_eV": 5.28, "bare_electron_affinity_eV": 3.33}, "fit": "1 cell of Cu₂O(110) on 1 of PbSe(110), with [001] along [1-10], in 26.7 Å² and 70 atoms; the film is strained by +2.5% and +2.5% in the plane and −4.4% along its normal", "values": {"valence_offset_eV": -0.21, "conduction_offset_eV": 1.59, "work_of_separation_J_per_m2": null, "shortest_distance_across_A": 2.24, "interface_dipole_eV": 0.39, "alignment": "straddling (type I), with the lower conduction edge in PbSe and the higher valence edge in PbSe"}, "standard_errors": {}, "definitions": {"valence_offset_eV": "The film's valence edge less the substrate's.", "conduction_offset_eV": "The film's conduction edge less the substrate's.", "work_of_separation_J_per_m2": "The energy to part the interface into two relaxed slabs, with the film still strained.", "shortest_distance_across_A": "The shortest distance between an atom of the substrate and one of the film.", "interface_dipole_eV": "How far joining raises the film's levels against the substrate's, from where a common vacuum level puts them."}, "search": ["PbSe ends, before relaxing and in one cell of its face, in PbSe, PbSe at 2.2 Å", "Cu₂O ends, before relaxing and in one cell of its face, in Cu, Cu₂O₂ at 1.5 Å, Cu₂ at 3.0 Å (the cut goes through a plane of Cu₂, and leaves it partly filled, with Cu)"], "other_endings": [], "bonding": "shortest distance across 2.24 Å (Cu–Se, the film's atom first); contacts within 1.17 times their covalent radii and 0.7 Å of both atoms' shortest: Cu–Se 3.7 per nm² at 2.24 Å, Cu–Pb 3.7 per nm² at 3.17 Å", "structure": {"cell_A": [[4.345, 0.0, 0.0], [0.0, 6.145, 0.0], [0.0, 0.0, 60.48]], "symbols": "Pb Se Pb Se Pb Se Pb Se Pb Se Pb Se Pb Se Pb Se Pb Se Pb Se Pb Se Cu Cu Cu O O Cu Cu Cu Cu O O Cu Cu Cu Cu O O Cu Cu Cu Cu O O Cu Cu Cu Cu O O Cu Cu Cu Cu O O Cu Cu Cu Cu O O Cu Cu Cu Cu O O Cu", "substrate_atoms": 22, "positions_from_the_learned_potential_A": [[0.0, 0.2, 7.77], [4.34, 2.99, 7.73], [2.17, 3.08, 9.68], [2.17, 6.14, 9.7], [0.0, 0.03, 12.09], [0.0, 3.04, 12.09], [2.17, 3.07, 14.17], [2.17, 0.0, 14.17], [0.0, 0.0, 16.34], [0.0, 3.07, 16.34], [2.17, 3.07, 18.51], [2.17, 0.0, 18.51], [0.0, 0.0, 20.69], [0.0, 3.07, 20.69], [2.17, 3.07, 22.86], [2.17, 0.0, 22.86], [4.34, 6.13, 25.02], [4.33, 3.06, 24.99], [2.32, 3.06, 27.18], [2.16, 6.09, 27.3], [4.26, 6.13, 29.42], [0.06, 2.98, 29.23], [3.79, 0.24, 52.75], [1.06, 4.79, 52.02], [1.06, 1.85, 52.02], [1.99, 0.24, 52.14], [0.02, 3.32, 52.1], [3.17, 3.32, 50.73], [2.91, 0.24, 50.49], [0.97, 1.76, 49.24], [0.96, 4.87, 49.24], [1.98, 3.32, 49.3], [4.25, 0.25, 49.2], [3.06, 0.24, 47.82], [3.06, 3.31, 47.82], [0.89, 4.85, 46.39], [0.89, 1.78, 46.39], [1.91, 0.24, 46.39], [4.21, 3.31, 46.39], [3.06, 3.31, 44.96], [3.06, 0.24, 44.96], [0.89, 1.77, 43.52], [0.89, 4.85, 43.52], [1.91, 3.31, 43.52], [4.21, 0.24, 43.52], [3.06, 0.24, 42.09], [3.06, 3.31, 42.09], [0.89, 4.85, 40.66], [0.89, 1.78, 40.65], [1.91, 0.24, 40.65], [4.21, 3.31, 40.66], [3.06, 3.31, 39.22], [3.06, 0.24, 39.22], [0.89, 1.77, 37.79], [0.89, 4.85, 37.79], [1.91, 3.31, 37.79], [4.21, 0.24, 37.79], [3.06, 0.24, 36.35], [3.06, 3.31, 36.35], [0.93, 4.87, 34.97], [0.93, 1.79, 34.96], [1.95, 0.26, 34.9], [4.26, 3.33, 34.98], [3.0, 3.34, 33.64], [2.99, 0.25, 33.37], [0.68, 1.81, 32.25], [0.7, 4.88, 32.26], [1.74, 3.34, 32.31], [4.09, 0.26, 31.9], [3.09, 3.26, 31.02]], "relaxed_positions_A": [[0.0, 0.2, 7.77], [4.34, 2.99, 7.73], [2.17, 3.08, 9.68], [2.17, 6.14, 9.7], [0.0, 0.03, 12.09], [0.0, 3.04, 12.09], [2.17, 3.07, 14.17], [2.17, 0.0, 14.17], [0.0, 0.0, 16.34], [0.0, 3.07, 16.34], [2.17, 3.07, 18.51], [2.17, 0.0, 18.51], [0.0, 0.0, 20.69], [0.0, 3.07, 20.69], [2.17, 3.07, 22.86], [2.17, 0.0, 22.86], [4.35, 6.14, 25.04], [4.33, 3.05, 24.99], [2.33, 3.06, 27.18], [2.18, 6.11, 27.28], [4.3, 6.15, 29.43], [0.06, 2.98, 29.25], [3.79, 0.26, 52.76], [1.06, 4.8, 52.03], [1.06, 1.86, 52.03], [1.99, 0.26, 52.16], [0.02, 3.33, 52.12], [3.17, 3.33, 50.75], [2.91, 0.26, 50.51], [0.97, 1.78, 49.26], [0.96, 4.88, 49.25], [1.98, 3.33, 49.31], [4.25, 0.26, 49.22], [3.06, 0.26, 47.84], [3.06, 3.33, 47.84], [0.89, 4.86, 46.41], [0.89, 1.8, 46.4], [1.91, 0.26, 46.4], [4.21, 3.33, 46.41], [3.06, 3.33, 44.97], [3.06, 0.26, 44.97], [0.89, 1.79, 43.54], [0.89, 4.87, 43.54], [1.91, 3.33, 43.54], [4.21, 0.26, 43.54], [3.06, 0.26, 42.1], [3.06, 3.33, 42.1], [0.89, 4.86, 40.67], [0.89, 1.8, 40.67], [1.91, 0.26, 40.67], [4.21, 3.33, 40.67], [3.06, 3.33, 39.24], [3.06, 0.26, 39.24], [0.89, 1.79, 37.8], [0.89, 4.87, 37.8], [1.91, 3.33, 37.8], [4.21, 0.26, 37.8], [3.06, 0.26, 36.37], [3.06, 3.33, 36.37], [0.93, 4.88, 34.98], [0.93, 1.79, 34.97], [1.96, 0.26, 34.9], [4.26, 3.34, 34.99], [3.0, 3.34, 33.64], [3.0, 0.26, 33.38], [0.69, 1.8, 32.24], [0.7, 4.89, 32.23], [1.72, 3.35, 32.31], [4.06, 0.26, 31.88], [3.02, 3.23, 30.99]], "largest_force_eV_per_A": 0.035}, "notes_on_the_results": {"warnings": ["Spin–orbit coupling may close or invert PbSe's gap, so its edges may be out by a few tenths of an eV.", "Cu₂O's bare levels, and so the dipole, are those of its partly filled plane, and may be far from a real surface's. So may the line-up, where the crystals hardly bond.", "Alone, the slab of Cu₂O has rearranged, moving an atom of Cu by 1.8 Å. Its bare levels are that slab's, and the work is measured against it.", "The joined cell is the search's own, and wasn't started again from the lower bare film, so it may not be the lowest. A lower one would have a higher work, and could have another line-up and dipole.", "The comparison with measurements had each search's own bare slabs and joined cell, so it doesn't test a work that is found this way.", "The comparison with measurements had no search of the whole zone, and took every spin–orbit shift from r²SCAN, so it doesn't test how the edges of PbSe are found here."], "why_null": "Values of work_of_separation_J_per_m2 that aren't known to be sound are left out."}, "run_times": ["structure search with the learned potential PET-MAD and D3 (70 atoms): 143 s on 16 vCPUs (AMD EPYC).", "r²SCAN+rVV10 potentials and edges of a bulk crystal in our DFT code, 2 runs (2 to 6 atoms): 4 to 6 s each on 16 vCPUs (AMD EPYC).", "HSE06 band edges of a bulk crystal in our DFT code, 2 runs (2 to 6 atoms): 6 to 9 s each on 16 vCPUs (AMD EPYC).", "r²SCAN+rVV10 relaxation of a slab in our DFT code, 3 runs (22 to 70 atoms): 45 to 162 s each on 16 vCPUs (AMD EPYC, Intel Xeon).", "r²SCAN+rVV10 single point of a slab in our DFT code, 3 runs (22 to 70 atoms): 17 to 137 s each on 16 vCPUs (AMD EPYC).", "r²SCAN+rVV10 relaxation of the film that starts from the table's slab in our DFT code (48 atoms): 277 s on 16 vCPUs (Intel Xeon).", "r²SCAN+rVV10 single point of the film that starts from the table's slab in our DFT code (48 atoms): 95 s on 16 vCPUs (Intel Xeon).", "HSE06 band edges of PbSe, at listed points and over the zone, in our DFT code (2 atoms): 9 s on 16 vCPUs (Intel Xeon).", "HSE06 band edges of PbSe over the zone, without and with spin–orbit coupling, each started from r²SCAN, in our DFT code (2 atoms): 41 s on 16 vCPUs (Intel Xeon).", "HSE06 band edges of Cu₂O, at listed points and over the zone, in our DFT code (6 atoms): 9 s on 16 vCPUs (AMD EPYC)."]}